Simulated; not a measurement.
{"formula": "Ba2CaWN4", "space_group": "Pbca", "property": "effective masses", "method": {"name": "r²SCAN without spin–orbit coupling or phonons, as the bare bands' conductivity masses, averaged over each edge's carriers at 300 K", "program": "The DFT code and BoltzTraP2 26.3.1", "known_error": "We have no test on bands as narrow as its holes', whose masses depend strongly on the functional, and whose real carriers often hop as small polarons, while in our tests the electrons' masses of 12 semiconductors were 8% off HSE06's."}, "notes": ["A carrier's mass is the harmonic mean over directions.", "The distance to the next band is the least at one k-point, among the states within 0.1 eV of the edge.", "Coordinates of k are in the reciprocal axes of the conventional cell.", "The remaining notes are on the crystal's structure and ground state.", "The gap in r²SCAN is typically 20 to 30% too narrow, by our tests."], "values": {"electron_mass_mₑ": 1.2, "electron_masses_by_direction_mₑ": {"along a": 0.68, "along c": 1.1, "along b": 4.7}, "electron_density_of_states_mass_mₑ": 1.8, "effective_density_of_conduction_states_at_300_K_per_cm3": 6.1e+19, "conduction_bottom_at": "Γ", "distance_to_the_next_conduction_band_eV": 0.0, "hole_mass_mₑ": 5.6, "hole_masses_by_direction_mₑ": {"along a": 4.0, "along b": 6.7, "along c": 7.1}, "hole_density_of_states_mass_mₑ": 8.0, "effective_density_of_valence_states_at_300_K_per_cm3": 5.7e+20, "valence_top_at": "near k = (0, 0, 0.25)", "distance_to_the_next_valence_band_eV": 0.0}, "structure": {"cell": {"a": 9.973, "b": 11.991, "c": 10.382}, "sites": [["Ba", "8c", 0.1188, 0.1439, 0.037], ["Ba", "8c", 0.1951, 0.617, 0.7383], ["Ca", "8c", 0.0351, 0.6041, 0.1163], ["W", "8c", 0.2177, 0.6223, 0.4062], ["N", "8c", 0.0879, 0.5316, 0.3278], ["N", "8c", 0.1317, 0.7267, 0.5127], ["N", "8c", 0.1688, 0.1963, 0.2916], ["N", "8c", 0.1716, 0.0319, 0.5076]], "relaxed_in": "r²SCAN", "starting_structure": "a guess, made by putting other elements into another crystal's structure, and relaxing or resizing it with learned potentials"}, "ground_state": {"method": "r²SCAN", "program": "dft", "energy_above_hull_meV_per_atom": 0, "magnetic_order": "none"}, "run_times": {"this_property": ["r²SCAN single point with band energies, 7 runs (64 atoms, 8 k-points): from 17 s (bands at 2 k-points) to 12 min (bands at 320 k-points) on 16 vCPUs (Intel Xeon), summing to 30 min.", "BoltzTraP2, band interpolation and Boltzmann transport (64 atoms, 25 bands, 381 irreducible k-points): 10 s on 4 vCPUs (Intel Xeon).", "Together these used 7.9 vCPU-hours."]}}